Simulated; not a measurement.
{"material": "Ia-3 Mg₃P₂(100) on P4mm BaTiO₃(100)", "family": "junctions of semiconductors and insulators", "design": {"substrate": "BaTiO3", "film": "Mg3P2", "fit": 1}, "method": "One abrupt interface between two stoichiometric slabs in vacuum, at 0 K, with the film strained to the substrate. Indices are on the axes of each space group's standard setting. Each crystal was relaxed beforehand in r²SCAN+rVV10 in VASP. The learned potential PET-MAD ranked its faces and endings, and with D3 chose the arrangement, and but for magnetic metals and some other magnets set the film's thinning and inner displacements and each slab's far face, which DFT holds as they are. r²SCAN+rVV10 in our DFT code (PAW, 480 eV, dipole correction) relaxed up to 6 Å on each side of the interface, and the same atoms of each slab alone, for up to three pairs of endings. The values are those of the pair with the highest work of separation less the cost of its two cuts, which is the potential's less what the bare slabs gain in DFT. Band edges are those of the unstrained bulk crystals in HSE06, plus any spin–orbit shift from r²SCAN in VASP, lined up by the atoms' potentials in each slab's middle, and followed to the interface along any field there.", "check_against_measurements": {"summary": "The valence offsets were compared with published measurements on 103 pairs, whatever face was measured, and the conduction offsets on 40, many of them derived from measured gaps. They were 0.91 and 0.93 eV off (root mean square). Half of the valence offsets were within 0.38 eV, but 19 missed by over 1 eV, and the worst by 3.9 eV. Sorted afterwards, those with a face that is said to be made neutral by a partly filled plane, or with a warning of a field, did no better than predicting no change, and those with a gap of over 6 eV were about 1.2 eV off. The work and the dipole are unchecked. About a fifth of the library was added after this comparison: most of its magnets, ordered alloys and semimetals, every crystal of over 24 atoms, and those with Pr, Nd or a noble gas.", "properties": {"valence offset": {"bar": "missed, with a mean error in a change of 0.92 eV, against a bar of 0.35 and 1.76 for predicting no change", "least_change_taken_as_resolved": "0.95 eV"}, "conduction offset": {"bar": "missed, with a mean error in a change of 0.70 eV, against a bar of 0.35 and 1.42 for predicting no change", "least_change_taken_as_resolved": "0.95 eV"}}}, "warnings": ["Only those faces of Mg₃P₂ that have small cells were tried, so it may have one of lower energy.", "Nothing tests how far the two crystals would react in time, or whether this interface could be grown. Other faces, endings or oxygen contents can give very different values."], "caution": "Some of these results are doubtful; see the notes after them.", "substrate": {"formula": "BaTiO3", "space_group": "P4mm", "lattice_lengths_A": [3.976, 3.976, 4.038], "face": "(100)", "cells_in_the_ending": 1, "outer_planes_before_relaxing": "TiO₂, BaO at 2.0 Å", "on_the_relaxed_bare_face": "each element's outermost atom lies at a depth of 0.0 Å for O, 0.1 Å for Ti and 1.9 Å for Ba", "hse06_gap_eV": 3.28, "r2scan_rvv10_gap_without_spin_orbit_coupling_eV": 2.21, "spin_orbit_coupling_included": true, "bare_ionisation_energy_eV": 7.46, "bare_electron_affinity_eV": 4.18}, "film": {"formula": "Mg3P2", "space_group": "Ia-3", "lattice_lengths_A": [11.969, 11.969, 11.969], "face": "(100)", "cells_in_the_ending": 1, "outer_planes_before_relaxing": "Mg₂, P₄ at 1.6 Å, Mg₆ at 2.8 Å (the cut goes through a plane of Mg₈, and leaves it partly filled, with Mg₂)", "on_the_relaxed_bare_face": "each element's outermost atom lies at a depth of 0.0 Å for Mg and 0.9 Å for P", "note": "The lattice lengths are the unstrained crystal's, and the bare levels the strained film's.", "hse06_gap_eV": 2.23, "r2scan_rvv10_gap_without_spin_orbit_coupling_eV": 1.91, "spin_orbit_coupling_included": false, "bare_ionisation_energy_eV": 4.41, "bare_electron_affinity_eV": 2.18}, "fit": "1 cell of Mg₃P₂(100) on 9 of BaTiO₃(100), with [010] along [010], in 144.5 Å² and 385 atoms; the film is strained by +1.2% and −0.3% in the plane and −0.4% along its normal", "values": {"valence_offset_eV": 2.76, "conduction_offset_eV": 1.71, "work_of_separation_J_per_m2": 0.88, "shortest_distance_across_A": 2.01, "interface_dipole_eV": -0.28, "alignment": "staggered (type II), with the lower conduction edge in BaTiO₃ and the higher valence edge in Mg₃P₂"}, "standard_errors": {"valence_offset_eV": 0.2, "conduction_offset_eV": 0.2, "interface_dipole_eV": 0.2}, "definitions": {"valence_offset_eV": "The film's valence edge less the substrate's.", "conduction_offset_eV": "The film's conduction edge less the substrate's.", "work_of_separation_J_per_m2": "The energy to part the interface into two relaxed slabs, with the film still strained.", "shortest_distance_across_A": "The shortest distance between an atom of the substrate and one of the film.", "interface_dipole_eV": "How far joining raises the film's levels against the substrate's, from where a common vacuum level puts them.", "standard_errors": "Rough allowances for tied endings, a field in a slab, charge in r²SCAN's bands or a semimetal's gap on the k-mesh. They aren't statistical, and leave out the method's own error."}, "search": ["the learned potential PET-MAD, with D3's dispersion, relaxed 48 placings of 4 pairs of endings, and has a work of separation of 1.00 J/m² for this one", "BaTiO₃ ends, before relaxing and in one cell of its face, in TiO₂, BaO at 2.0 Å", "Mg₃P₂ ends, before relaxing and in one cell of its face, in Mg₂, P₄ at 1.6 Å, Mg₆ at 2.8 Å (the cut goes through a plane of Mg₈, and leaves it partly filled, with Mg₂)"], "other_endings": ["in the same DFT with Mg₃P₂ ending in Mg, P₄ at 1.6 Å, Mg₇ at 2.8 Å (the cut goes through a plane of Mg₈, and leaves it partly filled, with Mg), which ranks 0.19 J/m² behind: valence offset +1.14 eV, conduction offset +0.09 eV, dipole −0.58 eV and work of separation 0.68 J/m², with a bare ionisation energy of 5.73 eV for Mg₃P₂ and Mg–O nearest across (its joined cell's furthest atom, of Mg, moved 2.04 Å; less sure, for a rearranged joined cell and a rearranged bare slab)", "in the same DFT with BaTiO₃ ending in BaO, TiO₂ at 2.0 Å, which ranks 0.21 J/m² behind: valence offset +0.52 eV, conduction offset −0.53 eV, dipole +1.11 eV and work of separation 0.67 J/m², with a bare ionisation energy of 3.83 eV for BaTiO₃ and Mg–O nearest across (its joined cell's furthest atom, of Mg, moved 1.02 Å; less sure, for a rearranged bare slab)"], "bonding": "shortest distance across 2.01 Å (Mg–O, the film's atom first); contacts within 1.17 times their covalent radii and 0.7 Å of both atoms' shortest: Mg–O 5.5 per nm² at 2.01–2.37 Å, P–Ti 2.1 per nm² at 2.38–3.10 Å", "structure": {"cell_A": [[11.928, 0.0, 0.0], [0.0, 12.114, 0.0], [0.0, 0.0, 60.48]], "symbols": "Ba O Ti O O Ba O Ti O O Ba O Ti O O Ba O Ti O O Ba O Ti O O Ba O Ti O O Ba O Ti O O Ba O Ti O O Ba O Ti O O Ba O Ti O O Ba O Ti O O Ba O Ti O O Ba O Ti O O Ba O Ti O O Ba O Ti O O Ba O Ti O O Ba O Ti O O Ba O Ti O O Ba O Ti O O Ba O Ti O O Ba O Ti O O Ba O Ti O O Ba O Ti O O Ba O Ti O O Ba O Ti O O Ba O Ti O O Ba O Ti O O Ba O Ti O O Ba O Ti O O Ba O Ti O O Ba O Ti O O Ba O Ti O O Ba O Ti O O Ba O Ti O O Ba O Ti O O Ba O Ti O O Ba O Ti O O Ba O Ti O O Ba O Ti O O Ba O Ti O O Ba O Ti O O Ba O Ti O O Ba O Ti O O Ba O Ti O O Ba O Ti O O Mg Mg P P P P Mg Mg Mg Mg Mg Mg Mg Mg Mg Mg P P P P P P P P Mg Mg Mg Mg Mg Mg Mg Mg Mg Mg Mg Mg P P P P P P P P Mg Mg Mg Mg Mg Mg Mg Mg Mg Mg Mg Mg P P P P P P P P Mg Mg Mg Mg Mg Mg Mg Mg Mg Mg Mg Mg P P P P P P P P Mg Mg Mg Mg Mg Mg Mg Mg Mg Mg Mg Mg P P P P P P P P Mg Mg Mg Mg Mg Mg Mg Mg Mg Mg Mg Mg P P P P P P P P Mg Mg Mg Mg Mg Mg Mg Mg Mg Mg Mg Mg P P P P P P P P Mg Mg Mg Mg Mg Mg Mg Mg Mg Mg P P P P Mg Mg", "substrate_atoms": 225, "positions_from_the_learned_potential_A": [[0.01, 0.02, 7.45], [1.98, 1.97, 7.41], [2.0, 2.07, 9.3], [1.99, 3.97, 9.31], [11.92, 1.98, 9.32], [0.0, 0.01, 11.36], [1.99, 1.97, 11.35], [1.99, 2.09, 13.32], [1.99, 3.95, 13.32], [0.0, 1.97, 13.32], [0.0, 0.01, 15.31], [1.99, 1.97, 15.31], [1.99, 2.09, 17.29], [1.99, 3.95, 17.29], [0.0, 1.97, 17.29], [0.0, 0.01, 19.28], [1.99, 1.97, 19.28], [1.95, 2.11, 21.22], [2.0, 3.95, 21.29], [0.05, 1.96, 21.31], [0.03, 0.01, 23.3], [2.04, 1.95, 23.31], [1.86, 2.08, 25.14], [2.09, 3.87, 25.26], [0.04, 1.97, 25.27], [0.01, 4.06, 7.45], [1.98, 6.01, 7.41], [2.0, 6.11, 9.3], [1.99, 8.01, 9.31], [11.92, 6.02, 9.32], [0.0, 4.05, 11.36], [1.99, 6.01, 11.35], [1.99, 6.13, 13.32], [1.99, 7.99, 13.32], [0.0, 6.01, 13.32], [0.0, 4.05, 15.31], [1.99, 6.01, 15.31], [1.99, 6.13, 17.29], [1.99, 7.99, 17.29], [0.0, 6.01, 17.29], [0.0, 4.05, 19.28], [1.99, 6.01, 19.28], [1.94, 6.11, 21.2], [2.01, 7.98, 21.29], [0.08, 6.01, 21.27], [11.87, 4.12, 23.37], [2.02, 6.02, 23.32], [2.03, 6.09, 25.15], [1.91, 8.04, 25.33], [0.27, 6.0, 25.55], [0.01, 8.1, 7.45], [1.98, 10.04, 7.41], [2.0, 10.15, 9.3], [1.99, 12.04, 9.31], [11.92, 10.06, 9.32], [0.0, 8.09, 11.36], [1.99, 10.05, 11.35], [1.99, 10.16, 13.32], [1.99, 12.03, 13.32], [0.0, 10.05, 13.32], [0.0, 8.09, 15.31], [1.99, 10.05, 15.31], [1.99, 10.16, 17.29], [1.99, 12.03, 17.29], [0.0, 10.05, 17.29], [0.0, 8.09, 19.28], [1.99, 10.05, 19.28], [1.93, 10.16, 21.23], [2.01, 12.0, 21.29], [0.05, 10.04, 21.28], [11.88, 8.04, 23.2], [1.93, 10.05, 23.32], [2.12, 10.11, 25.18], [2.13, 12.04, 25.3], [11.78, 9.86, 25.42], [3.99, 0.02, 7.45], [5.96, 1.97, 7.41], [5.98, 2.07, 9.3], [5.96, 3.97, 9.31], [3.97, 1.98, 9.32], [3.98, 0.01, 11.36], [5.96, 1.97, 11.35], [5.96, 2.09, 13.32], [5.96, 3.95, 13.32], [3.98, 1.97, 13.32], [3.98, 0.01, 15.31], [5.96, 1.97, 15.31], [5.96, 2.09, 17.29], [5.96, 3.95, 17.29], [3.98, 1.97, 17.29], [3.98, 0.01, 19.28], [5.96, 1.97, 19.28], [5.92, 2.12, 21.31], [5.97, 3.99, 21.28], [3.98, 1.97, 21.26], [4.04, 0.03, 23.2], [5.98, 1.97, 23.16], [6.01, 2.28, 25.74], [5.95, 4.0, 25.4], [4.18, 1.79, 25.49], [3.99, 4.06, 7.45], [5.96, 6.01, 7.41], [5.98, 6.11, 9.3], [5.96, 8.01, 9.31], [3.97, 6.02, 9.32], [3.98, 4.05, 11.36], [5.96, 6.01, 11.35], [5.96, 6.13, 13.32], [5.96, 7.99, 13.32], [3.98, 6.01, 13.32], [3.98, 4.05, 15.31], [5.96, 6.01, 15.31], [5.96, 6.13, 17.29], [5.96, 7.99, 17.29], [3.98, 6.01, 17.29], [3.98, 4.05, 19.28], [5.96, 6.01, 19.28], [5.92, 6.12, 21.19], [5.98, 7.98, 21.28], [4.01, 6.0, 21.28], [4.01, 3.97, 23.36], [5.9, 6.04, 23.34], [5.84, 6.16, 25.16], [5.95, 7.99, 25.35], [4.0, 6.02, 25.39], [3.99, 8.1, 7.45], [5.96, 10.04, 7.41], [5.98, 10.15, 9.3], [5.96, 12.04, 9.31], [3.97, 10.06, 9.32], [3.98, 8.09, 11.36], [5.96, 10.05, 11.35], [5.96, 10.16, 13.32], [5.96, 12.03, 13.32], [3.98, 10.05, 13.32], [3.98, 8.09, 15.31], [5.96, 10.05, 15.31], [5.96, 10.16, 17.29], [5.96, 12.03, 17.29], [3.98, 10.05, 17.29], [3.98, 8.09, 19.28], [5.96, 10.05, 19.28], [5.94, 10.14, 21.21], [5.99, 11.98, 21.27], [4.02, 10.03, 21.31], [3.96, 8.09, 23.27], [6.06, 10.01, 23.3], [6.15, 9.99, 25.14], [5.91, 11.75, 25.51], [3.93, 10.06, 25.15], [7.96, 0.02, 7.45], [9.93, 1.97, 7.41], [9.96, 2.07, 9.3], [9.94, 3.97, 9.31], [7.94, 1.98, 9.32], [7.96, 0.01, 11.36], [9.94, 1.97, 11.35], [9.94, 2.09, 13.32], [9.94, 3.95, 13.32], [7.95, 1.97, 13.32], [7.95, 0.01, 15.31], [9.94, 1.97, 15.31], [9.94, 2.09, 17.29], [9.94, 3.95, 17.29], [7.95, 1.97, 17.29], [7.95, 0.01, 19.28], [9.94, 1.97, 19.28], [9.89, 2.1, 21.21], [9.96, 3.92, 21.26], [8.01, 1.97, 21.27], [7.88, 0.07, 23.35], [9.93, 2.0, 23.32], [9.86, 2.11, 25.14], [9.93, 3.94, 25.27], [7.98, 1.98, 25.33], [7.96, 4.06, 7.45], [9.93, 6.01, 7.41], [9.96, 6.11, 9.3], [9.94, 8.01, 9.31], [7.94, 6.02, 9.32], [7.96, 4.05, 11.36], [9.94, 6.01, 11.35], [9.94, 6.13, 13.32], [9.94, 7.99, 13.32], [7.95, 6.01, 13.32], [7.95, 4.05, 15.31], [9.94, 6.01, 15.31], [9.94, 6.13, 17.29], [9.94, 7.99, 17.29], [7.95, 6.01, 17.29], [7.95, 4.05, 19.28], [9.94, 6.01, 19.28], [9.86, 6.11, 21.31], [9.95, 8.01, 21.27], [7.94, 6.01, 21.28], [7.9, 4.04, 23.32], [9.96, 5.97, 23.12], [9.59, 5.91, 25.73], [10.05, 7.67, 25.47], [7.87, 5.96, 25.23], [7.96, 8.1, 7.45], [9.93, 10.04, 7.41], [9.96, 10.15, 9.3], [9.94, 12.04, 9.31], [7.94, 10.06, 9.32], [7.96, 8.09, 11.36], [9.94, 10.05, 11.35], [9.94, 10.16, 13.32], [9.94, 12.03, 13.32], [7.95, 10.05, 13.32], [7.95, 8.09, 15.31], [9.94, 10.05, 15.31], [9.94, 10.16, 17.29], [9.94, 12.03, 17.29], [7.95, 10.05, 17.29], [7.95, 8.09, 19.28], [9.94, 10.05, 19.28], [9.87, 10.16, 21.21], [9.96, 12.01, 21.3], [7.99, 10.04, 21.28], [8.05, 7.99, 23.36], [9.96, 10.04, 23.31], [9.96, 10.28, 25.14], [9.96, 12.06, 25.25], [8.03, 9.95, 25.31], [1.83, 3.61, 53.07], [10.56, 0.57, 53.07], [8.83, 11.57, 52.04], [3.5, 4.83, 52.04], [0.19, 2.13, 52.21], [6.17, 8.2, 51.7], [10.77, 3.41, 50.46], [4.39, 6.78, 50.84], [7.95, 9.62, 50.83], [1.56, 0.86, 50.46], [4.79, 3.48, 50.47], [7.55, 0.8, 50.46], [4.95, 9.52, 49.99], [2.01, 4.29, 50.0], [7.38, 6.87, 50.0], [10.33, 12.1, 50.0], [9.16, 8.29, 49.02], [3.18, 8.09, 49.02], [3.18, 2.16, 49.04], [9.16, 2.11, 49.03], [0.5, 11.29, 49.04], [5.94, 5.1, 48.99], [11.84, 5.09, 49.03], [6.41, 11.28, 48.99], [1.6, 6.59, 47.76], [4.71, 0.51, 47.76], [10.75, 9.79, 47.77], [7.64, 3.76, 47.75], [1.53, 0.84, 47.41], [10.82, 3.43, 47.4], [7.56, 9.46, 47.48], [4.78, 6.92, 47.48], [7.88, 0.54, 47.32], [1.99, 9.74, 47.56], [10.35, 6.64, 47.56], [4.46, 3.72, 47.32], [6.17, 2.13, 46.31], [0.21, 8.19, 46.31], [3.19, 5.45, 46.03], [9.16, 4.88, 46.03], [9.16, 10.94, 46.03], [3.19, 11.5, 46.03], [6.17, 8.19, 45.75], [0.21, 2.13, 45.75], [4.42, 9.76, 44.68], [10.4, 0.56, 44.68], [1.95, 3.71, 44.68], [7.91, 6.62, 44.68], [10.79, 9.46, 44.6], [1.55, 6.92, 44.6], [4.82, 0.86, 44.6], [7.53, 3.41, 44.6], [10.7, 3.78, 44.28], [7.61, 9.83, 44.28], [1.64, 0.49, 44.28], [4.73, 6.55, 44.28], [3.19, 2.14, 43.05], [9.15, 2.13, 43.05], [9.15, 8.19, 43.05], [3.19, 8.19, 43.05], [6.45, 5.16, 43.05], [11.86, 11.22, 43.05], [5.89, 11.22, 43.05], [0.49, 5.16, 43.05], [7.61, 0.49, 41.82], [10.7, 6.55, 41.82], [4.74, 3.78, 41.82], [1.64, 9.83, 41.82], [7.52, 6.92, 41.5], [4.82, 9.46, 41.5], [1.56, 3.4, 41.5], [10.78, 0.86, 41.5], [1.95, 6.62, 41.42], [7.91, 3.71, 41.42], [4.43, 0.56, 41.42], [10.39, 9.76, 41.42], [0.21, 8.19, 40.35], [6.17, 2.13, 40.35], [9.15, 11.5, 40.07], [3.19, 10.94, 40.07], [3.19, 4.88, 40.07], [9.15, 5.45, 40.07], [0.21, 2.13, 39.79], [6.17, 8.19, 39.78], [10.39, 3.7, 38.72], [4.43, 6.62, 38.71], [7.92, 9.76, 38.72], [1.95, 0.57, 38.72], [4.82, 3.4, 38.63], [7.52, 0.86, 38.64], [10.78, 6.92, 38.64], [1.56, 9.46, 38.64], [4.74, 9.83, 38.32], [1.64, 3.78, 38.32], [7.61, 6.55, 38.31], [10.7, 0.49, 38.32], [9.16, 8.19, 37.09], [3.19, 8.19, 37.09], [3.19, 2.13, 37.09], [9.15, 2.13, 37.09], [0.49, 11.22, 37.09], [5.89, 5.16, 37.08], [11.85, 5.16, 37.09], [6.45, 11.22, 37.09], [1.64, 6.55, 35.86], [4.73, 0.49, 35.85], [10.71, 9.83, 35.86], [7.61, 3.78, 35.85], [1.56, 0.87, 35.54], [10.79, 3.4, 35.54], [7.53, 9.46, 35.54], [4.81, 6.92, 35.54], [7.92, 0.57, 35.46], [1.95, 9.76, 35.45], [10.39, 6.62, 35.46], [4.43, 3.7, 35.45], [6.17, 2.13, 34.38], [0.21, 8.19, 34.39], [3.19, 5.45, 34.11], [9.16, 4.88, 34.1], [9.16, 10.94, 34.11], [3.19, 11.5, 34.1], [6.17, 8.19, 33.82], [0.21, 2.13, 33.82], [4.45, 9.77, 32.81], [10.36, 0.58, 32.56], [1.96, 3.7, 32.61], [7.89, 6.61, 32.78], [10.81, 9.48, 32.73], [1.54, 6.91, 32.72], [4.82, 0.85, 32.68], [7.52, 3.42, 32.63], [10.72, 3.77, 32.28], [7.62, 9.83, 32.38], [1.62, 0.51, 32.3], [4.73, 6.54, 32.35], [3.27, 2.11, 31.17], [9.08, 2.2, 31.07], [9.11, 8.17, 31.15], [3.23, 8.21, 31.17], [6.41, 5.2, 31.06], [11.82, 11.17, 31.17], [5.95, 11.19, 31.14], [0.54, 5.21, 31.16], [7.39, 0.76, 30.03], [10.78, 6.46, 29.77], [4.93, 3.49, 30.02], [1.61, 9.95, 29.79], [7.75, 6.75, 29.61], [4.67, 9.61, 29.67], [1.81, 6.76, 29.73], [8.05, 3.61, 29.18], [4.22, 0.55, 29.44], [10.57, 9.62, 29.75], [0.24, 8.21, 28.58], [6.11, 2.08, 28.26], [3.23, 10.79, 28.15], [9.17, 5.53, 28.08], [11.93, 7.95, 26.23], [4.05, 12.03, 26.24]], "relaxed_positions_A": [[0.01, 0.02, 7.45], [1.98, 1.97, 7.41], [2.0, 2.07, 9.3], [1.99, 3.97, 9.31], [11.92, 1.98, 9.32], [0.0, 0.01, 11.36], [1.99, 1.97, 11.35], [1.99, 2.09, 13.32], [1.99, 3.95, 13.32], [0.0, 1.97, 13.32], [0.0, 0.01, 15.31], [1.99, 1.97, 15.31], [1.99, 2.09, 17.29], [1.99, 3.95, 17.29], [0.0, 1.97, 17.29], [0.0, 0.01, 19.28], [1.99, 1.97, 19.28], [1.95, 2.12, 21.24], [2.0, 3.95, 21.29], [0.04, 1.96, 21.31], [0.03, 0.0, 23.33], [2.04, 1.96, 23.3], [1.87, 2.1, 25.15], [2.07, 3.89, 25.24], [0.05, 1.97, 25.26], [0.01, 4.06, 7.45], [1.98, 6.01, 7.41], [2.0, 6.11, 9.3], [1.99, 8.01, 9.31], [11.92, 6.02, 9.32], [0.0, 4.05, 11.36], [1.99, 6.01, 11.35], [1.99, 6.13, 13.32], [1.99, 7.99, 13.32], [0.0, 6.01, 13.32], [0.0, 4.05, 15.31], [1.99, 6.01, 15.31], [1.99, 6.13, 17.29], [1.99, 7.99, 17.29], [0.0, 6.01, 17.29], [0.0, 4.05, 19.28], [1.99, 6.01, 19.28], [1.95, 6.12, 21.22], [2.01, 7.98, 21.28], [0.07, 6.01, 21.26], [11.87, 4.13, 23.39], [2.01, 6.02, 23.31], [2.02, 6.11, 25.15], [1.93, 8.03, 25.31], [0.25, 6.01, 25.51], [0.01, 8.1, 7.45], [1.98, 10.04, 7.41], [2.0, 10.15, 9.3], [1.99, 12.04, 9.31], [11.92, 10.06, 9.32], [0.0, 8.09, 11.36], [1.99, 10.05, 11.35], [1.99, 10.16, 13.32], [1.99, 12.03, 13.32], [0.0, 10.05, 13.32], [0.0, 8.09, 15.31], [1.99, 10.05, 15.31], [1.99, 10.16, 17.29], [1.99, 12.03, 17.29], [0.0, 10.05, 17.29], [0.0, 8.09, 19.28], [1.99, 10.05, 19.28], [1.93, 10.17, 21.27], [2.01, 12.01, 21.29], [0.04, 10.04, 21.28], [11.88, 8.05, 23.21], [1.94, 10.05, 23.3], [2.16, 10.14, 25.23], [2.15, 12.03, 25.28], [11.8, 9.87, 25.39], [3.99, 0.02, 7.45], [5.96, 1.97, 7.41], [5.98, 2.07, 9.3], [5.96, 3.97, 9.31], [3.97, 1.98, 9.32], [3.98, 0.01, 11.36], [5.96, 1.97, 11.35], [5.96, 2.09, 13.32], [5.96, 3.95, 13.32], [3.98, 1.97, 13.32], [3.98, 0.01, 15.31], [5.96, 1.97, 15.31], [5.96, 2.09, 17.29], [5.96, 3.95, 17.29], [3.98, 1.97, 17.29], [3.98, 0.01, 19.28], [5.96, 1.97, 19.28], [5.93, 2.13, 21.32], [5.98, 3.99, 21.27], [3.97, 1.98, 21.26], [4.05, 0.04, 23.21], [5.99, 1.98, 23.15], [6.02, 2.29, 25.77], [5.96, 4.02, 25.38], [4.16, 1.82, 25.47], [3.99, 4.06, 7.45], [5.96, 6.01, 7.41], [5.98, 6.11, 9.3], [5.96, 8.01, 9.31], [3.97, 6.02, 9.32], [3.98, 4.05, 11.36], [5.96, 6.01, 11.35], [5.96, 6.13, 13.32], [5.96, 7.99, 13.32], [3.98, 6.01, 13.32], [3.98, 4.05, 15.31], [5.96, 6.01, 15.31], [5.96, 6.13, 17.29], [5.96, 7.99, 17.29], [3.98, 6.01, 17.29], [3.98, 4.05, 19.28], [5.96, 6.01, 19.28], [5.93, 6.12, 21.22], [5.98, 7.97, 21.28], [4.0, 6.0, 21.27], [4.01, 3.97, 23.38], [5.9, 6.03, 23.32], [5.86, 6.15, 25.16], [5.95, 7.99, 25.31], [4.01, 6.01, 25.36], [3.99, 8.1, 7.45], [5.96, 10.04, 7.41], [5.98, 10.15, 9.3], [5.96, 12.04, 9.31], [3.97, 10.06, 9.32], [3.98, 8.09, 11.36], [5.96, 10.05, 11.35], [5.96, 10.16, 13.32], [5.96, 12.03, 13.32], [3.98, 10.05, 13.32], [3.98, 8.09, 15.31], [5.96, 10.05, 15.31], [5.96, 10.16, 17.29], [5.96, 12.03, 17.29], [3.98, 10.05, 17.29], [3.98, 8.09, 19.28], [5.96, 10.05, 19.28], [5.95, 10.15, 21.23], [5.99, 11.98, 21.27], [4.02, 10.04, 21.31], [3.96, 8.09, 23.28], [6.06, 10.02, 23.29], [6.14, 10.0, 25.14], [5.89, 11.77, 25.48], [3.95, 10.04, 25.13], [7.96, 0.02, 7.45], [9.93, 1.97, 7.41], [9.96, 2.07, 9.3], [9.94, 3.97, 9.31], [7.94, 1.98, 9.32], [7.96, 0.01, 11.36], [9.94, 1.97, 11.35], [9.94, 2.09, 13.32], [9.94, 3.95, 13.32], [7.95, 1.97, 13.32], [7.95, 0.01, 15.31], [9.94, 1.97, 15.31], [9.94, 2.09, 17.29], [9.94, 3.95, 17.29], [7.95, 1.97, 17.29], [7.95, 0.01, 19.28], [9.94, 1.97, 19.28], [9.89, 2.1, 21.23], [9.96, 3.92, 21.26], [8.01, 1.97, 21.26], [7.88, 0.07, 23.37], [9.93, 1.99, 23.32], [9.86, 2.12, 25.15], [9.93, 3.94, 25.26], [7.98, 1.98, 25.33], [7.96, 4.06, 7.45], [9.93, 6.01, 7.41], [9.96, 6.11, 9.3], [9.94, 8.01, 9.31], [7.94, 6.02, 9.32], [7.96, 4.05, 11.36], [9.94, 6.01, 11.35], [9.94, 6.13, 13.32], [9.94, 7.99, 13.32], [7.95, 6.01, 13.32], [7.95, 4.05, 15.31], [9.94, 6.01, 15.31], [9.94, 6.13, 17.29], [9.94, 7.99, 17.29], [7.95, 6.01, 17.29], [7.95, 4.05, 19.28], [9.94, 6.01, 19.28], [9.88, 6.12, 21.31], [9.95, 8.02, 21.26], [7.93, 6.0, 21.28], [7.9, 4.05, 23.34], [9.96, 5.98, 23.12], [9.59, 5.93, 25.76], [10.05, 7.71, 25.46], [7.87, 5.98, 25.21], [7.96, 8.1, 7.45], [9.93, 10.04, 7.41], [9.96, 10.15, 9.3], [9.94, 12.04, 9.31], [7.94, 10.06, 9.32], [7.96, 8.09, 11.36], [9.94, 10.05, 11.35], [9.94, 10.16, 13.32], [9.94, 12.03, 13.32], [7.95, 10.05, 13.32], [7.95, 8.09, 15.31], [9.94, 10.05, 15.31], [9.94, 10.16, 17.29], [9.94, 12.03, 17.29], [7.95, 10.05, 17.29], [7.95, 8.09, 19.28], [9.94, 10.05, 19.28], [9.88, 10.16, 21.23], [9.95, 12.01, 21.3], [7.99, 10.04, 21.27], [8.05, 7.99, 23.37], [9.96, 10.04, 23.31], [9.97, 10.24, 25.15], [9.95, 12.02, 25.25], [8.0, 9.95, 25.3], [1.81, 3.61, 53.06], [10.54, 0.57, 53.07], [8.81, 11.57, 52.04], [3.47, 4.82, 52.04], [0.17, 2.12, 52.21], [6.15, 8.19, 51.69], [10.75, 3.41, 50.46], [4.37, 6.77, 50.83], [7.93, 9.61, 50.82], [1.54, 0.85, 50.46], [4.77, 3.47, 50.47], [7.53, 0.8, 50.46], [4.93, 9.51, 49.99], [1.99, 4.29, 50.0], [7.36, 6.86, 49.99], [10.31, 12.1, 50.0], [9.14, 8.29, 49.01], [3.16, 8.08, 49.01], [3.16, 2.15, 49.04], [9.14, 2.11, 49.03], [0.48, 11.28, 49.03], [5.91, 5.09, 48.98], [11.82, 5.08, 49.03], [6.39, 11.28, 48.98], [1.57, 6.59, 47.76], [4.68, 0.5, 47.75], [10.72, 9.79, 47.76], [7.61, 3.76, 47.75], [1.5, 0.83, 47.41], [10.8, 3.43, 47.4], [7.54, 9.45, 47.48], [4.76, 6.92, 47.48], [7.86, 0.54, 47.32], [1.97, 9.74, 47.55], [10.33, 6.64, 47.55], [4.44, 3.72, 47.32], [6.15, 2.13, 46.31], [0.19, 8.19, 46.31], [3.17, 5.44, 46.03], [9.13, 4.87, 46.03], [9.13, 10.93, 46.03], [3.16, 11.5, 46.02], [6.15, 8.19, 45.75], [0.19, 2.13, 45.74], [4.4, 9.75, 44.68], [10.37, 0.55, 44.67], [1.93, 3.7, 44.68], [7.89, 6.62, 44.68], [10.77, 9.45, 44.59], [1.53, 6.92, 44.59], [4.8, 0.85, 44.6], [7.51, 3.4, 44.59], [10.68, 3.77, 44.28], [7.59, 9.83, 44.28], [1.62, 0.49, 44.27], [4.71, 6.54, 44.28], [3.17, 2.13, 43.05], [9.13, 2.13, 43.05], [9.13, 8.19, 43.04], [3.17, 8.19, 43.05], [6.43, 5.16, 43.05], [11.83, 11.21, 43.04], [5.87, 11.21, 43.05], [0.47, 5.16, 43.04], [7.59, 0.49, 41.82], [10.68, 6.54, 41.81], [4.72, 3.77, 41.81], [1.62, 9.83, 41.81], [7.5, 6.92, 41.5], [4.8, 9.45, 41.5], [1.54, 3.4, 41.5], [10.76, 0.86, 41.5], [1.93, 6.62, 41.42], [7.89, 3.7, 41.41], [4.41, 0.55, 41.42], [10.37, 9.75, 41.41], [0.18, 8.18, 40.34], [6.15, 2.13, 40.35], [9.13, 11.5, 40.06], [3.17, 10.93, 40.06], [3.17, 4.87, 40.06], [9.13, 5.44, 40.06], [0.18, 2.13, 39.78], [6.15, 8.19, 39.78], [10.36, 3.7, 38.72], [4.41, 6.61, 38.71], [7.89, 9.76, 38.71], [1.93, 0.56, 38.71], [4.8, 3.4, 38.63], [7.49, 0.86, 38.63], [10.76, 6.91, 38.63], [1.54, 9.46, 38.63], [4.72, 9.83, 38.31], [1.62, 3.77, 38.32], [7.58, 6.54, 38.31], [10.68, 0.49, 38.31], [9.13, 8.19, 37.08], [3.17, 8.19, 37.08], [3.17, 2.13, 37.08], [9.13, 2.13, 37.08], [0.47, 11.21, 37.08], [5.87, 5.16, 37.08], [11.83, 5.15, 37.08], [6.43, 11.21, 37.08], [1.62, 6.54, 35.85], [4.71, 0.48, 35.85], [10.68, 9.83, 35.85], [7.58, 3.77, 35.85], [1.54, 0.86, 35.53], [10.77, 3.4, 35.53], [7.5, 9.45, 35.53], [4.79, 6.91, 35.53], [7.9, 0.56, 35.45], [1.93, 9.76, 35.45], [10.37, 6.61, 35.46], [4.4, 3.7, 35.45], [6.15, 2.13, 34.38], [0.19, 8.19, 34.38], [3.17, 5.44, 34.1], [9.13, 4.87, 34.1], [9.13, 10.93, 34.1], [3.16, 11.5, 34.1], [6.15, 8.19, 33.82], [0.19, 2.13, 33.82], [4.42, 9.76, 32.81], [10.34, 0.58, 32.59], [1.94, 3.69, 32.63], [7.88, 6.61, 32.78], [10.81, 9.49, 32.72], [1.5, 6.89, 32.72], [4.79, 0.86, 32.67], [7.5, 3.39, 32.63], [10.7, 3.76, 32.29], [7.6, 9.83, 32.38], [1.59, 0.5, 32.32], [4.71, 6.53, 32.37], [3.21, 2.08, 31.12], [9.07, 2.2, 31.04], [9.09, 8.18, 31.12], [3.22, 8.19, 31.16], [6.39, 5.19, 31.01], [11.81, 11.2, 31.14], [5.91, 11.18, 31.08], [0.5, 5.18, 31.13], [7.39, 0.74, 30.03], [10.76, 6.5, 29.79], [4.87, 3.48, 30.02], [1.61, 9.92, 29.85], [7.72, 6.77, 29.6], [4.66, 9.55, 29.64], [1.79, 6.74, 29.74], [7.99, 3.65, 29.24], [4.21, 0.48, 29.47], [10.56, 9.64, 29.74], [0.23, 8.22, 28.6], [6.07, 2.07, 28.23], [3.2, 10.73, 28.09], [9.17, 5.52, 28.07], [11.92, 7.96, 26.24], [4.09, 12.09, 26.3]], "largest_force_eV_per_A": 0.025}, "notes_on_the_results": {"warnings": ["The slab of BaTiO₃ carries a field, by which its levels are put 0.13 eV lower at the interface than in its middle. The values are less sure for that.", "The slab of Mg₃P₂ carries a field, by which its levels are put 0.14 eV higher at the interface than in its middle. The values are less sure for that.", "Mg₃P₂'s bare levels, and so the dipole, are those of its partly filled plane, and may be far from a real surface's. So may the line-up, where the crystals hardly bond.", "In r²SCAN's narrower gaps the two crystals' bands overlap, so charge that passes between them may make the offsets too small.", "The joined cell has rearranged, moving an atom of Mg in Mg₃P₂ by 3.7 Å, and another search could end elsewhere.", "The crystals have begun to react or mix, and the values include that. These atoms have lost at least half of their shortest bonds to their own crystal, and are bonded to the other: 1 O of BaTiO₃ (from Ti to Mg) and 2 Mg of Mg₃P₂ (from P to O).", "Alone, the slab of Mg₃P₂ has rearranged, moving an atom of Mg by 3.2 Å, much as in the joined cell. Its bare levels are that slab's, and the work is measured against it."]}, "run_times": ["structure search with the learned potential PET-MAD and D3 (385 atoms): 1,707 s on 16 vCPUs (AMD EPYC).", "r²SCAN+rVV10 potentials and edges of a bulk crystal in our DFT code, 2 runs (5 to 40 atoms): 7 to 16 s each on 16 vCPUs (Intel Xeon).", "HSE06 band edges of a bulk crystal in our DFT code, 2 runs (5 to 40 atoms): 14 to 53 s each on 16 vCPUs (Intel Xeon).", "r²SCAN+rVV10 relaxation of a slab in our DFT code, 7 runs (160 to 385 atoms): 166 to 3,545 s each on 16 vCPUs (AMD EPYC, Intel Xeon).", "r²SCAN+rVV10 single point of a slab in our DFT code, 7 runs (160 to 385 atoms): 80 to 1,659 s each on 16 vCPUs (AMD EPYC, Intel Xeon)."]}